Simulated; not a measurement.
{"material": "Ia-3 Lu₂O₃(110) on Cc Cu₂SiS₃(010)", "family": "junctions of semiconductors and insulators", "design": {"substrate": "Cu2SiS3", "film": "Lu2O3", "fit": 1}, "method": "One abrupt interface between two stoichiometric slabs in vacuum, at 0 K, with the film strained to the substrate. Indices are on the axes of each space group's standard setting. Each crystal was relaxed beforehand in r²SCAN+rVV10 in VASP. The learned potential PET-MAD ranked its faces and endings, and with D3 chose the arrangement, and but for magnetic metals and some other magnets set the film's thinning and inner displacements and each slab's far face, which DFT holds as they are. r²SCAN+rVV10 in our DFT code (PAW, 480 eV, dipole correction) relaxed up to 6 Å on each side of the interface, and the same atoms of each slab alone, for up to three pairs of endings. The values are those of the pair with the highest work of separation less the cost of its two cuts, which is the potential's less what the bare slabs gain in DFT. Band edges are those of the unstrained bulk crystals in HSE06, plus any spin–orbit shift from r²SCAN in VASP, lined up by the atoms' potentials in each slab's middle, and followed to the interface along any field there.", "check_against_measurements": {"summary": "The valence offsets were compared with published measurements on 103 pairs, whatever face was measured, and the conduction offsets on 40, many of them derived from measured gaps. They were 0.91 and 0.93 eV off (root mean square). Half of the valence offsets were within 0.38 eV, but 19 missed by over 1 eV, and the worst by 3.9 eV. Sorted afterwards, those with a face that is said to be made neutral by a partly filled plane, or with a warning of a field, did no better than predicting no change, and those with a gap of over 6 eV were about 1.2 eV off. The work and the dipole are unchecked. About a fifth of the library was added after this comparison: most of its magnets, ordered alloys and semimetals, every crystal of over 24 atoms, and those with Pr, Nd or a noble gas.", "properties": {"valence offset": {"bar": "missed, with a mean error in a change of 0.92 eV, against a bar of 0.35 and 1.76 for predicting no change", "least_change_taken_as_resolved": "0.95 eV"}, "conduction offset": {"bar": "missed, with a mean error in a change of 0.70 eV, against a bar of 0.35 and 1.42 for predicting no change", "least_change_taken_as_resolved": "0.95 eV"}}}, "warnings": ["The 4f electrons of Lu are held in the core, as for a trivalent atom, by pslibrary's PAW files with an added f projector that was set by agreement with VASP.", "Only those faces of Lu₂O₃ that have small cells were tried, so it may have one of lower energy.", "Nothing tests how far the two crystals would react in time, or whether this interface could be grown. Other faces, endings or oxygen contents can give very different values."], "caution": "Some of these results are doubtful; see the notes after them.", "substrate": {"formula": "Cu2SiS3", "space_group": "Cc", "face": "(010)", "cells_in_the_ending": 1, "outer_planes_before_relaxing": "CuSiS₂, Cu₂S₂ at 1.9 Å", "on_the_relaxed_bare_face": "each element's outermost atom lies at a depth of 0.0 Å for S, 0.9 Å for Cu and 0.9 Å for Si", "hse06_gap_eV": 2.51, "r2scan_rvv10_gap_without_spin_orbit_coupling_eV": 1.66, "spin_orbit_coupling_included": true, "bare_ionisation_energy_eV": 6.07, "bare_electron_affinity_eV": 3.56}, "film": {"formula": "Lu2O3", "space_group": "Ia-3", "face": "(110)", "cells_in_the_ending": 1, "outer_planes_before_relaxing": "Lu₃O₃, LuO₃ at 0.4 Å, LuO₃ at 1.8 Å, Lu₃O₂ at 2.2 Å", "on_the_relaxed_bare_face": "each element's outermost atom lies at a depth of 0.0 Å for O and 0.1 Å for Lu", "note": "The lattice lengths are the unstrained crystal's, and the bare levels the strained film's.", "hse06_gap_eV": 5.72, "r2scan_rvv10_gap_without_spin_orbit_coupling_eV": 4.64, "spin_orbit_coupling_included": true, "bare_ionisation_energy_eV": 5.99, "bare_electron_affinity_eV": 0.27}, "fit": "2 cells of Lu₂O₃(110) on 4 of Cu₂SiS₃(010), with [001] along [10-1], in 149.5 Å² and 392 atoms; the film is strained by +1.5% and −0.6% in the plane and −0.2% along its normal", "values": {"valence_offset_eV": -3.02, "conduction_offset_eV": 0.19, "work_of_separation_J_per_m2": 1.79, "shortest_distance_across_A": 1.65, "interface_dipole_eV": -3.1, "alignment": "straddling (type I), with the lower conduction edge in Cu₂SiS₃ and the higher valence edge in Cu₂SiS₃"}, "standard_errors": {}, "definitions": {"valence_offset_eV": "The film's valence edge less the substrate's.", "conduction_offset_eV": "The film's conduction edge less the substrate's.", "work_of_separation_J_per_m2": "The energy to part the interface into two relaxed slabs, with the film still strained.", "shortest_distance_across_A": "The shortest distance between an atom of the substrate and one of the film.", "interface_dipole_eV": "How far joining raises the film's levels against the substrate's, from where a common vacuum level puts them."}, "search": ["the learned potential PET-MAD, with D3's dispersion, relaxed 32 placings of 2 pairs of endings, and has a work of separation of 1.82 J/m² for this one", "Cu₂SiS₃ ends, before relaxing and in one cell of its face, in CuSiS₂, Cu₂S₂ at 1.9 Å", "Lu₂O₃ ends, before relaxing and in one cell of its face, in Lu₃O₃, LuO₃ at 0.4 Å, LuO₃ at 1.8 Å, Lu₃O₂ at 2.2 Å"], "other_endings": ["in the same DFT with Lu₂O₃ ending in LuO₃, Lu₃O₂ at 0.4 Å, O at 0.6 Å, Lu₃O₃ at 2.0 Å, which ranks 0.12 J/m² behind: valence offset −2.17 eV, conduction offset +1.04 eV, dipole −2.04 eV and work of separation 1.67 J/m², with a bare ionisation energy of 6.20 eV for Lu₂O₃ and O–Si nearest across (its joined cell's furthest atom, of Cu, moved 0.59 Å)"], "bonding": "shortest distance across 1.65 Å (O–Si, the film's atom first); contacts within 1.17 times their covalent radii and 0.7 Å of both atoms' shortest: O–Si 2.7 per nm² at 1.65–1.70 Å, O–Cu 2.7 per nm² at 2.00–2.18 Å, Lu–S 6.0 per nm² at 2.57–3.33 Å", "structure": {"cell_A": [[-8.242, 5.966, 0.0], [-8.581, -11.931, 0.0], [0.0, 0.0, 53.76]], "symbols": "S S Si Cu S Cu Cu S Cu Si S S S S Si Cu S Cu Cu S Cu Si S S S S Si Cu S Cu Cu S Cu Si S S S S Si Cu S Cu Cu S Cu Si S S S S Si Cu S Cu Cu S Cu Si S S S S Si Cu S Cu Cu S Cu Si S S S S Si Cu S Cu Cu S Cu Si S S S S Si Cu S Cu Cu S Cu Si S S S S Si Cu S Cu Cu S Cu Si S S S S Si Cu S Cu Cu S Cu Si S S S S Si Cu S Cu Cu S Cu Si S S S S Si Cu S Cu Cu S Cu Si S S S S Si Cu S Cu Cu S Cu Si S S S S Si Cu S Cu Cu S Cu Si S S S S Si Cu S Cu Cu S Cu Si S S S S Si Cu S Cu Cu S Cu Si S S O Lu O O Lu Lu O O Lu O Lu O O O Lu Lu O O O Lu O Lu O O Lu Lu O O Lu O Lu O O O Lu Lu O O O Lu O Lu O O Lu Lu O O Lu O Lu O O O Lu Lu O O O Lu O Lu O O Lu Lu O O Lu O Lu O O O Lu Lu O O O Lu O Lu O O Lu Lu O O Lu O Lu O O O Lu Lu O O O Lu O Lu O O Lu Lu O O Lu O Lu O O O Lu Lu O O O Lu O Lu O O Lu Lu O O Lu O Lu O O O Lu Lu O O O Lu O Lu O O Lu Lu O O Lu O Lu O O O Lu Lu O O O Lu O Lu O O Lu Lu O O Lu O Lu O O O Lu Lu O O O Lu O Lu O O Lu Lu O O Lu O Lu O O O Lu Lu O O O Lu", "substrate_atoms": 192, "positions_from_the_learned_potential_A": [[-10.43, -3.64, 7.32], [-8.46, -0.77, 7.46], [-8.8, -2.68, 8.17], [-10.95, -5.63, 8.2], [-7.36, -3.64, 9.34], [-5.08, -3.0, 9.31], [-7.36, -5.97, 9.43], [-11.53, -0.7, 9.61], [-8.39, -2.97, 11.25], [-10.46, -5.84, 11.3], [-10.55, -3.74, 11.33], [-8.26, -0.66, 11.4], [-11.4, -0.67, 13.09], [-7.43, -3.73, 13.18], [-7.34, -5.82, 13.19], [-11.54, -2.98, 13.22], [-8.43, -0.69, 14.9], [-4.3, -5.95, 14.96], [-8.42, -2.97, 15.08], [-10.57, -3.67, 15.14], [-7.42, -5.96, 16.82], [-11.46, -2.84, 16.85], [-11.55, -0.75, 16.85], [-7.28, -3.65, 16.95], [-10.41, -3.65, 18.62], [-8.41, -0.75, 18.72], [-8.33, -2.84, 18.72], [-10.56, -5.96, 18.75], [-7.44, -3.67, 20.43], [-5.29, -2.97, 20.5], [-7.44, -5.95, 20.61], [-11.56, -0.69, 20.68], [-8.41, -2.98, 22.35], [-10.47, -5.82, 22.38], [-10.56, -3.73, 22.39], [-8.27, -0.67, 22.48], [-11.39, -0.69, 24.15], [-7.41, -3.73, 24.22], [-7.34, -5.81, 24.27], [-11.5, -3.02, 24.35], [-8.47, -0.71, 26.01], [-4.32, -5.89, 25.96], [-8.32, -2.98, 26.17], [-10.5, -3.59, 26.31], [-7.37, -6.08, 27.94], [-11.65, -2.86, 27.93], [-11.62, -0.73, 27.87], [-7.1, -3.8, 27.88], [-4.16, -3.64, 7.32], [-2.2, -0.77, 7.46], [-2.54, -2.68, 8.17], [-4.69, -5.63, 8.2], [-9.34, 2.32, 9.34], [-7.05, 2.97, 9.31], [-9.34, -0.01, 9.43], [-5.26, -0.7, 9.61], [-10.37, 2.99, 11.25], [-12.44, 0.13, 11.3], [-4.28, -3.74, 11.33], [-2.0, -0.66, 11.4], [-5.13, -0.67, 13.09], [-9.4, 2.23, 13.18], [-9.31, 0.14, 13.19], [-5.28, -2.98, 13.22], [-2.16, -0.69, 14.9], [-6.28, 0.01, 14.96], [-2.16, -2.97, 15.08], [-4.3, -3.67, 15.14], [-9.4, 0.01, 16.82], [-5.19, -2.84, 16.85], [-5.28, -0.75, 16.85], [-9.26, 2.32, 16.95], [-4.15, -3.65, 18.62], [-2.15, -0.75, 18.72], [-2.06, -2.84, 18.72], [-4.29, -5.96, 18.75], [-9.41, 2.29, 20.43], [-7.27, 3.0, 20.5], [-9.41, 0.01, 20.61], [-5.29, -0.69, 20.68], [-2.14, -2.98, 22.35], [-4.21, -5.82, 22.38], [-4.29, -3.73, 22.39], [-2.0, -0.67, 22.48], [-5.13, -0.67, 24.15], [-9.34, 2.21, 24.18], [-9.32, 0.13, 24.28], [-5.26, -2.99, 24.31], [-2.11, -0.67, 25.94], [-6.35, 0.01, 25.97], [-10.33, 3.05, 26.01], [-4.19, -3.65, 26.17], [-9.45, 0.04, 27.91], [-5.17, -2.92, 27.91], [-5.21, -0.8, 27.74], [-9.3, 2.34, 27.88], [-6.14, 2.33, 7.32], [-12.75, -6.74, 7.46], [-13.09, -8.65, 8.17], [-6.66, 0.33, 8.2], [-11.66, -9.61, 9.34], [-9.37, -8.96, 9.31], [-3.07, -0.01, 9.43], [-15.82, -6.66, 9.61], [-12.68, -8.94, 11.25], [-6.17, 0.13, 11.3], [-6.26, 2.23, 11.33], [-12.56, -6.62, 11.4], [-15.69, -6.63, 13.09], [-3.14, 2.23, 13.18], [-3.05, 0.14, 13.19], [-7.25, 2.99, 13.22], [-12.72, -6.66, 14.9], [-8.59, -11.92, 14.96], [-12.72, -8.93, 15.08], [-6.28, 2.29, 15.14], [-3.13, 0.01, 16.82], [-7.17, 3.12, 16.85], [-7.26, 5.22, 16.85], [-11.57, -9.61, 16.95], [-6.12, 2.32, 18.62], [-12.7, -6.71, 18.72], [-12.62, -8.81, 18.72], [-6.27, 0.01, 18.75], [-11.73, -9.64, 20.43], [-9.58, -8.93, 20.5], [-3.15, 0.01, 20.61], [-15.85, -6.66, 20.68], [-12.7, -8.94, 22.35], [-6.18, 0.14, 22.38], [-6.27, 2.23, 22.39], [-12.56, -6.63, 22.48], [-15.69, -6.62, 24.17], [-11.67, -9.69, 24.21], [-3.05, 0.16, 24.26], [-7.2, 3.01, 24.33], [-12.66, -6.66, 25.91], [-16.79, -5.94, 26.09], [-4.21, 3.03, 26.01], [-6.29, 2.25, 26.24], [-3.08, 0.09, 27.78], [-7.29, 3.01, 27.96], [-15.63, -6.82, 27.83], [-11.7, -9.54, 27.9], [-8.45, -9.6, 7.32], [-6.49, -6.74, 7.46], [-6.83, -8.65, 8.17], [-8.98, -11.6, 8.2], [-13.63, -3.64, 9.34], [-11.34, -3.0, 9.31], [-13.63, -5.97, 9.43], [-9.56, -6.66, 9.61], [-14.66, -2.97, 11.25], [-16.73, -5.84, 11.3], [-8.57, -9.7, 11.33], [-6.29, -6.62, 11.4], [-9.42, -6.63, 13.09], [-13.69, -3.73, 13.18], [-13.6, -5.82, 13.19], [-9.57, -8.94, 13.22], [-6.45, -6.66, 14.9], [-10.57, -5.95, 14.96], [-6.45, -8.93, 15.08], [-8.6, -9.64, 15.14], [-13.69, -5.96, 16.82], [-9.48, -8.81, 16.85], [-9.57, -6.71, 16.85], [-13.55, -3.65, 16.95], [-8.44, -9.61, 18.62], [-6.44, -6.71, 18.72], [-6.35, -8.81, 18.72], [-8.58, -11.92, 18.75], [-13.7, -3.67, 20.43], [-11.56, -2.97, 20.5], [-13.7, -5.95, 20.61], [-9.58, -6.66, 20.68], [-6.43, -8.94, 22.35], [-8.5, -11.79, 22.38], [-8.58, -9.7, 22.39], [-6.29, -6.63, 22.48], [-9.41, -6.64, 24.15], [-13.67, -3.72, 24.21], [-13.61, -5.81, 24.26], [-9.49, -8.99, 24.38], [-6.43, -6.67, 25.95], [-10.58, -5.83, 25.93], [-6.56, -8.9, 26.01], [-8.64, -9.64, 26.41], [-13.49, -5.98, 27.9], [-9.75, -8.74, 28.01], [-9.58, -6.65, 27.82], [-13.58, -3.69, 27.78], [-3.32, -1.87, 46.44], [-9.99, -8.96, 46.2], [-1.18, 0.85, 46.35], [-14.36, -7.45, 46.2], [-3.34, 0.23, 46.04], [-7.43, 3.21, 46.0], [-9.26, 2.09, 46.16], [-13.88, -3.23, 45.87], [-5.28, -2.46, 45.87], [-11.94, -9.44, 45.82], [-2.2, -2.58, 44.76], [-6.43, 2.22, 44.48], [-8.95, -9.2, 44.43], [-8.36, 4.25, 44.45], [-9.05, -11.48, 44.36], [-4.79, -5.44, 44.44], [-15.16, -5.16, 44.2], [-2.58, -0.4, 44.17], [-4.18, -3.34, 44.21], [-6.77, -8.9, 44.11], [-11.74, -0.35, 42.84], [-7.62, 3.05, 42.71], [-9.83, 2.5, 42.76], [-5.12, -0.51, 42.58], [-13.9, -5.68, 42.5], [-9.8, -8.67, 42.49], [-5.71, 4.08, 42.43], [-9.6, -10.89, 42.27], [-3.21, 0.49, 42.28], [-7.7, -8.0, 42.17], [-4.38, -5.47, 40.92], [-15.25, -5.01, 40.84], [-8.23, 3.92, 40.84], [-4.24, -3.21, 40.76], [-2.11, -2.89, 40.69], [-6.39, -8.87, 40.68], [-2.48, -0.75, 40.61], [-10.48, 0.81, 40.53], [-4.42, 1.34, 40.52], [-0.37, 0.08, 40.45], [-7.44, 1.08, 39.19], [-14.06, -5.87, 39.11], [-5.5, -5.15, 39.1], [-9.98, -10.6, 38.97], [-7.48, 3.27, 38.87], [-3.36, 0.29, 38.88], [-5.31, -0.75, 38.79], [-9.63, 2.75, 38.65], [-9.48, 0.48, 38.64], [-16.1, -6.46, 38.56], [-6.52, -8.45, 37.3], [-2.3, -0.76, 37.23], [-4.64, -3.21, 37.22], [-4.23, 1.33, 37.14], [-4.78, -5.48, 37.07], [-9.08, -11.43, 37.07], [-10.89, 0.81, 36.99], [-6.73, 2.63, 36.91], [-8.46, -9.32, 36.91], [-2.5, -2.89, 36.83], [-16.01, -6.32, 35.57], [-3.49, 0.08, 35.5], [-14.11, -3.48, 35.5], [-9.24, 2.47, 35.34], [-9.8, -8.66, 35.26], [-5.5, -2.69, 35.26], [-1.59, 1.09, 35.18], [-5.31, -4.89, 35.03], [-7.34, 3.48, 35.03], [-3.4, -2.04, 34.95], [-8.67, -11.43, 33.63], [-10.96, 0.94, 33.57], [-4.1, 0.95, 33.59], [-8.55, -9.17, 33.46], [-6.4, -8.85, 33.46], [-2.12, -2.91, 33.44], [-6.61, 2.25, 33.39], [-14.73, -5.16, 33.29], [-8.55, 4.31, 33.29], [-4.67, -5.88, 33.21], [-3.35, -1.94, 31.87], [-10.0, -8.86, 31.84], [-1.26, 0.87, 31.79], [-14.16, -7.69, 31.63], [-3.38, 0.3, 31.56], [-7.57, 3.28, 31.67], [-9.47, 2.19, 31.54], [-13.89, -3.1, 31.38], [-5.41, -2.51, 31.46], [-12.05, -9.41, 31.23], [-2.22, -2.47, 30.02], [-6.56, 2.41, 29.35], [-9.15, -9.14, 29.5], [-8.58, 4.37, 30.26], [-0.55, 0.37, 29.74], [-4.9, -5.56, 29.8], [-15.47, -4.91, 30.28], [-2.64, -0.39, 29.65], [-4.36, -3.39, 29.29], [-6.89, -8.87, 29.69], [-11.74, -4.85, 46.44], [-9.82, -0.01, 46.2], [-9.59, -2.13, 46.35], [-5.95, -4.47, 46.2], [-11.75, -2.75, 46.04], [-7.6, -5.73, 46.0], [-9.43, -6.86, 46.16], [-5.47, -0.25, 45.87], [-13.69, -5.45, 45.87], [-11.77, -0.49, 45.82], [-10.61, -5.56, 44.76], [-6.59, -6.73, 44.48], [-8.78, -0.25, 44.43], [-8.53, -4.7, 44.45], [-8.88, -2.53, 44.36], [-13.2, -8.43, 44.44], [-6.75, -2.17, 44.2], [-10.99, -3.38, 44.17], [-12.59, -6.33, 44.21], [-6.6, 0.05, 44.11], [-11.91, -9.29, 42.84], [-7.79, -5.9, 42.71], [-10.0, -6.45, 42.76], [-13.53, -3.49, 42.58], [-5.49, -2.7, 42.5], [-9.63, 0.28, 42.49], [-5.88, -4.87, 42.43], [-9.43, -1.94, 42.27], [-11.62, -2.49, 42.28], [-7.53, 0.95, 42.17], [-12.79, -8.46, 40.92], [-6.84, -2.03, 40.84], [-8.4, -5.03, 40.84], [-12.65, -6.19, 40.76], [-10.52, -5.87, 40.69], [-6.22, 0.08, 40.68], [-10.89, -3.73, 40.61], [-10.65, -8.14, 40.53], [-12.83, -1.65, 40.52], [-8.78, -2.9, 40.45], [-7.61, -7.87, 39.19], [-5.65, -2.89, 39.11], [-5.33, 3.8, 39.1], [-9.81, -1.65, 38.97], [-7.65, -5.67, 38.87], [-11.77, -2.69, 38.88], [-13.73, -3.74, 38.79], [-9.8, -6.2, 38.65], [-9.65, -8.46, 38.64], [-7.69, -3.48, 38.56], [-6.35, 0.5, 37.3], [-10.71, -3.74, 37.23], [-13.06, -6.19, 37.22], [-12.64, -1.65, 37.14], [-13.19, -8.46, 37.07], [-8.91, -2.48, 37.07], [-11.06, -8.14, 36.99], [-6.9, -6.32, 36.91], [-8.29, -0.37, 36.91], [-10.92, -5.87, 36.83], [-7.6, -3.34, 35.57], [-11.9, -2.9, 35.5], [-5.7, -0.49, 35.5], [-9.41, -6.48, 35.34], [-9.63, 0.29, 35.26], [-13.91, -5.68, 35.26], [-10.01, -1.89, 35.18], [-13.72, -7.87, 35.03], [-7.51, -5.47, 35.03], [-11.81, -5.02, 34.95], [-8.52, -2.49, 33.65], [-11.12, -8.01, 33.54], [-12.49, -2.05, 33.57], [-8.38, -0.23, 33.47], [-6.25, 0.12, 33.48], [-10.51, -5.87, 33.45], [-6.76, -6.71, 33.37], [-6.34, -2.16, 33.3], [-8.71, -4.64, 33.31], [-4.52, 3.06, 33.21], [-11.68, -4.86, 31.87], [-9.8, 0.09, 31.79], [-9.66, -2.15, 31.8], [-5.67, -4.64, 31.63], [-11.77, -2.67, 31.62], [-7.69, -5.68, 31.59], [-9.59, -6.8, 31.5], [-5.56, 0.02, 31.39], [-13.81, -5.49, 31.37], [-11.88, -0.48, 31.22], [-10.62, -5.51, 30.06], [-6.66, -6.71, 29.85], [-8.84, -0.22, 29.85], [-8.8, -4.49, 30.32], [-8.83, -2.5, 29.77], [-13.21, -8.4, 29.81], [-6.87, -1.97, 30.17], [-11.07, -3.28, 29.41], [-12.58, -6.42, 29.68], [-6.76, 0.07, 29.66]], "relaxed_positions_A": [[-10.43, -3.64, 7.32], [-8.46, -0.77, 7.46], [-8.8, -2.68, 8.17], [-10.95, -5.63, 8.2], [-7.36, -3.64, 9.34], [-5.08, -3.0, 9.31], [-7.36, -5.97, 9.43], [-11.53, -0.7, 9.61], [-8.39, -2.97, 11.25], [-10.46, -5.84, 11.3], [-10.55, -3.74, 11.33], [-8.26, -0.66, 11.4], [-11.4, -0.67, 13.09], [-7.43, -3.73, 13.18], [-7.34, -5.82, 13.19], [-11.54, -2.98, 13.22], [-8.43, -0.69, 14.9], [-4.3, -5.95, 14.96], [-8.42, -2.97, 15.08], [-10.57, -3.67, 15.14], [-7.42, -5.96, 16.82], [-11.46, -2.84, 16.85], [-11.55, -0.75, 16.85], [-7.28, -3.65, 16.95], [-10.41, -3.65, 18.62], [-8.41, -0.75, 18.72], [-8.33, -2.84, 18.72], [-10.56, -5.96, 18.75], [-7.44, -3.67, 20.43], [-5.29, -2.97, 20.5], [-7.44, -5.95, 20.61], [-11.56, -0.69, 20.68], [-8.41, -2.98, 22.35], [-10.47, -5.82, 22.38], [-10.56, -3.73, 22.39], [-8.27, -0.67, 22.48], [-11.39, -0.68, 24.15], [-7.42, -3.72, 24.24], [-7.34, -5.81, 24.25], [-11.52, -3.0, 24.34], [-8.46, -0.71, 26.01], [-4.32, -5.89, 25.95], [-8.34, -3.0, 26.2], [-10.53, -3.58, 26.31], [-7.38, -6.07, 27.91], [-11.67, -2.85, 27.93], [-11.64, -0.72, 27.88], [-7.12, -3.79, 27.94], [-4.16, -3.64, 7.32], [-2.2, -0.77, 7.46], [-2.54, -2.68, 8.17], [-4.69, -5.63, 8.2], [-9.34, 2.32, 9.34], [-7.05, 2.97, 9.31], [-9.34, -0.01, 9.43], [-5.26, -0.7, 9.61], [-10.37, 2.99, 11.25], [-12.44, 0.13, 11.3], [-4.28, -3.74, 11.33], [-2.0, -0.66, 11.4], [-5.13, -0.67, 13.09], [-9.4, 2.23, 13.18], [-9.31, 0.14, 13.19], [-5.28, -2.98, 13.22], [-2.16, -0.69, 14.9], [-6.28, 0.01, 14.96], [-2.16, -2.97, 15.08], [-4.3, -3.67, 15.14], [-9.4, 0.01, 16.82], [-5.19, -2.84, 16.85], [-5.28, -0.75, 16.85], [-9.26, 2.32, 16.95], [-4.15, -3.65, 18.62], [-2.15, -0.75, 18.72], [-2.06, -2.84, 18.72], [-4.29, -5.96, 18.75], [-9.41, 2.29, 20.43], [-7.27, 3.0, 20.5], [-9.41, 0.01, 20.61], [-5.29, -0.69, 20.68], [-2.14, -2.98, 22.35], [-4.21, -5.82, 22.38], [-4.29, -3.73, 22.39], [-2.0, -0.67, 22.48], [-5.12, -0.67, 24.15], [-9.35, 2.22, 24.2], [-9.32, 0.14, 24.27], [-5.28, -2.98, 24.3], [-2.11, -0.66, 25.95], [-6.33, 0.02, 25.95], [-10.35, 3.05, 26.02], [-4.22, -3.64, 26.18], [-9.45, 0.05, 27.89], [-5.18, -2.92, 27.9], [-5.24, -0.79, 27.76], [-9.33, 2.35, 27.92], [-6.14, 2.33, 7.32], [-12.75, -6.74, 7.46], [-13.09, -8.65, 8.17], [-6.66, 0.33, 8.2], [-11.66, -9.61, 9.34], [-9.37, -8.96, 9.31], [-3.07, -0.01, 9.43], [-15.82, -6.66, 9.61], [-12.68, -8.94, 11.25], [-6.17, 0.13, 11.3], [-6.26, 2.23, 11.33], [-12.56, -6.62, 11.4], [-15.69, -6.63, 13.09], [-3.14, 2.23, 13.18], [-3.05, 0.14, 13.19], [-7.25, 2.99, 13.22], [-12.72, -6.66, 14.9], [-8.59, -11.92, 14.96], [-12.72, -8.93, 15.08], [-6.28, 2.29, 15.14], [-3.13, 0.01, 16.82], [-7.17, 3.12, 16.85], [-7.26, 5.22, 16.85], [-11.57, -9.61, 16.95], [-6.12, 2.32, 18.62], [-12.7, -6.71, 18.72], [-12.62, -8.81, 18.72], [-6.27, 0.01, 18.75], [-11.73, -9.64, 20.43], [-9.58, -8.93, 20.5], [-3.15, 0.01, 20.61], [-15.85, -6.66, 20.68], [-12.7, -8.94, 22.35], [-6.18, 0.14, 22.38], [-6.27, 2.23, 22.39], [-12.56, -6.63, 22.48], [-15.68, -6.62, 24.17], [-11.67, -9.68, 24.22], [-3.04, 0.16, 24.25], [-7.21, 3.0, 24.32], [-12.67, -6.66, 25.91], [-16.78, -5.93, 26.08], [-4.22, 3.02, 26.01], [-6.31, 2.26, 26.28], [-3.12, 0.11, 27.76], [-7.32, 3.02, 27.98], [-15.66, -6.8, 27.88], [-11.73, -9.52, 27.92], [-8.45, -9.6, 7.32], [-6.49, -6.74, 7.46], [-6.83, -8.65, 8.17], [-8.98, -11.6, 8.2], [-13.63, -3.64, 9.34], [-11.34, -3.0, 9.31], [-13.63, -5.97, 9.43], [-9.56, -6.66, 9.61], [-14.66, -2.97, 11.25], [-16.73, -5.84, 11.3], [-8.57, -9.7, 11.33], [-6.29, -6.62, 11.4], [-9.42, -6.63, 13.09], [-13.69, -3.73, 13.18], [-13.6, -5.82, 13.19], [-9.57, -8.94, 13.22], [-6.45, -6.66, 14.9], [-10.57, -5.95, 14.96], [-6.45, -8.93, 15.08], [-8.6, -9.64, 15.14], [-13.69, -5.96, 16.82], [-9.48, -8.81, 16.85], [-9.57, -6.71, 16.85], [-13.55, -3.65, 16.95], [-8.44, -9.61, 18.62], [-6.44, -6.71, 18.72], [-6.35, -8.81, 18.72], [-8.58, -11.92, 18.75], [-13.7, -3.67, 20.43], [-11.56, -2.97, 20.5], [-13.7, -5.95, 20.61], [-9.58, -6.66, 20.68], [-6.43, -8.94, 22.35], [-8.5, -11.79, 22.38], [-8.58, -9.7, 22.39], [-6.29, -6.63, 22.48], [-9.41, -6.64, 24.16], [-13.68, -3.72, 24.23], [-13.61, -5.81, 24.24], [-9.5, -8.98, 24.38], [-6.44, -6.68, 25.94], [-10.58, -5.83, 25.95], [-6.57, -8.92, 26.03], [-8.66, -9.63, 26.45], [-13.52, -5.96, 27.86], [-9.78, -8.73, 28.03], [-9.59, -6.64, 27.85], [-13.61, -3.68, 27.82], [-3.35, -1.84, 46.34], [-10.01, -8.93, 46.11], [-1.21, 0.88, 46.26], [-14.39, -7.42, 46.1], [-3.36, 0.26, 45.95], [-7.46, 3.24, 45.9], [-9.29, 2.12, 46.06], [-13.91, -3.2, 45.77], [-5.31, -2.44, 45.77], [-11.97, -9.41, 45.72], [-2.23, -2.55, 44.66], [-6.45, 2.25, 44.39], [-8.98, -9.17, 44.34], [-8.39, 4.27, 44.36], [-9.07, -11.46, 44.26], [-4.82, -5.42, 44.34], [-15.19, -5.13, 44.11], [-2.61, -0.37, 44.07], [-4.2, -3.32, 44.11], [-6.8, -8.87, 44.01], [-11.77, -0.32, 42.74], [-7.65, 3.08, 42.62], [-9.86, 2.52, 42.67], [-5.15, -0.48, 42.48], [-13.93, -5.65, 42.41], [-9.83, -8.64, 42.39], [-5.74, 4.1, 42.33], [-9.63, -10.86, 42.18], [-3.24, 0.52, 42.19], [-7.72, -7.97, 42.08], [-4.41, -5.45, 40.82], [-15.27, -4.99, 40.74], [-8.26, 3.94, 40.74], [-4.27, -3.18, 40.66], [-2.13, -2.86, 40.59], [-6.42, -8.84, 40.58], [-2.51, -0.72, 40.51], [-10.51, 0.83, 40.43], [-4.44, 1.36, 40.42], [-0.39, 0.11, 40.35], [-7.46, 1.11, 39.1], [-14.09, -5.84, 39.01], [-5.53, -5.12, 39.0], [-10.01, -10.57, 38.87], [-7.51, 3.3, 38.78], [-3.38, 0.32, 38.78], [-5.34, -0.73, 38.69], [-9.66, 2.77, 38.55], [-9.51, 0.51, 38.54], [-16.13, -6.44, 38.46], [-6.55, -8.42, 37.21], [-2.33, -0.73, 37.13], [-4.67, -3.18, 37.13], [-4.26, 1.36, 37.04], [-4.81, -5.45, 36.97], [-9.1, -11.41, 36.97], [-10.91, 0.83, 36.89], [-6.76, 2.66, 36.82], [-8.49, -9.29, 36.81], [-2.53, -2.87, 36.73], [-16.04, -6.29, 35.48], [-3.52, 0.11, 35.4], [-14.13, -3.45, 35.4], [-9.27, 2.5, 35.25], [-9.82, -8.63, 35.16], [-5.53, -2.67, 35.16], [-1.62, 1.12, 35.08], [-5.34, -4.86, 34.93], [-7.37, 3.51, 34.93], [-3.43, -2.02, 34.85], [-8.69, -11.41, 33.55], [-10.99, 0.96, 33.52], [-4.14, 0.97, 33.53], [-8.57, -9.15, 33.4], [-6.42, -8.83, 33.38], [-2.13, -2.89, 33.37], [-6.63, 2.26, 33.33], [-14.76, -5.13, 33.23], [-8.56, 4.33, 33.23], [-4.7, -5.86, 33.13], [-3.37, -1.91, 31.84], [-10.04, -8.84, 31.78], [-1.31, 0.91, 31.78], [-14.2, -7.65, 31.6], [-3.41, 0.33, 31.52], [-7.59, 3.29, 31.6], [-9.49, 2.21, 31.51], [-13.91, -3.1, 31.34], [-5.42, -2.49, 31.4], [-12.09, -9.38, 31.21], [-2.25, -2.42, 30.01], [-6.61, 2.43, 29.41], [-9.19, -9.13, 29.54], [-8.64, 4.43, 30.3], [-0.58, 0.4, 29.72], [-4.95, -5.53, 29.77], [-15.53, -4.86, 30.31], [-2.65, -0.36, 29.65], [-4.38, -3.36, 29.32], [-6.94, -8.84, 29.68], [-11.76, -4.83, 46.34], [-9.84, 0.02, 46.11], [-9.62, -2.1, 46.26], [-5.97, -4.44, 46.1], [-11.77, -2.73, 45.95], [-7.63, -5.71, 45.9], [-9.46, -6.83, 46.06], [-5.5, -0.22, 45.77], [-13.72, -5.42, 45.77], [-11.8, -0.46, 45.72], [-10.64, -5.54, 44.66], [-6.62, -6.7, 44.39], [-8.81, -0.23, 44.34], [-8.56, -4.68, 44.36], [-8.9, -2.51, 44.26], [-13.23, -8.4, 44.34], [-6.78, -2.15, 44.11], [-11.02, -3.35, 44.07], [-12.62, -6.3, 44.11], [-6.63, 0.08, 44.01], [-11.94, -9.27, 42.74], [-7.82, -5.87, 42.62], [-10.03, -6.43, 42.67], [-13.56, -3.46, 42.48], [-5.52, -2.67, 42.41], [-9.66, 0.31, 42.39], [-5.91, -4.85, 42.33], [-9.46, -1.91, 42.18], [-11.65, -2.46, 42.19], [-7.55, 0.97, 42.08], [-12.82, -8.43, 40.82], [-6.86, -2.0, 40.74], [-8.43, -5.01, 40.74], [-12.68, -6.16, 40.66], [-10.54, -5.84, 40.59], [-6.25, 0.11, 40.58], [-10.92, -3.7, 40.51], [-10.68, -8.11, 40.43], [-12.86, -1.62, 40.42], [-8.81, -2.87, 40.35], [-7.63, -7.84, 39.1], [-5.67, -2.86, 39.01], [-5.36, 3.82, 39.0], [-9.84, -1.62, 38.87], [-7.68, -5.65, 38.78], [-11.8, -2.67, 38.78], [-13.75, -3.71, 38.69], [-9.83, -6.18, 38.55], [-9.68, -8.44, 38.54], [-7.72, -3.46, 38.46], [-6.38, 0.52, 37.21], [-10.74, -3.71, 37.13], [-13.08, -6.16, 37.13], [-12.67, -1.63, 37.04], [-13.22, -8.43, 36.97], [-8.93, -2.46, 36.97], [-11.08, -8.11, 36.89], [-6.93, -6.29, 36.82], [-8.32, -0.34, 36.81], [-10.94, -5.85, 36.73], [-7.63, -3.31, 35.48], [-11.93, -2.87, 35.4], [-5.72, -0.47, 35.4], [-9.43, -6.45, 35.25], [-9.65, 0.32, 35.16], [-13.94, -5.65, 35.16], [-10.03, -1.86, 35.08], [-13.75, -7.85, 34.93], [-7.54, -5.44, 34.93], [-11.84, -5.0, 34.85], [-8.54, -2.46, 33.57], [-11.14, -7.99, 33.49], [-12.54, -2.02, 33.51], [-8.41, -0.21, 33.41], [-6.27, 0.14, 33.39], [-10.52, -5.85, 33.36], [-6.78, -6.68, 33.31], [-6.37, -2.13, 33.23], [-8.73, -4.62, 33.25], [-4.55, 3.08, 33.13], [-11.72, -4.82, 31.84], [-9.84, 0.1, 31.75], [-9.72, -2.11, 31.79], [-5.71, -4.62, 31.6], [-11.81, -2.65, 31.57], [-7.73, -5.65, 31.54], [-9.63, -6.77, 31.48], [-5.57, 0.03, 31.34], [-13.84, -5.46, 31.32], [-11.92, -0.46, 31.19], [-10.65, -5.47, 30.04], [-6.68, -6.7, 29.88], [-8.89, -0.23, 29.85], [-8.85, -4.45, 30.35], [-8.87, -2.48, 29.76], [-13.25, -8.36, 29.78], [-6.95, -1.93, 30.21], [-11.08, -3.27, 29.42], [-12.6, -6.4, 29.69], [-6.82, 0.07, 29.65]], "largest_force_eV_per_A": 0.011}, "notes_on_the_results": {"known_limit": "Where our DFT code holds a lanthanide's 4f shell in the core, it uses pslibrary's PAW files with an added f projector. That projector was set by agreement with VASP, so a repeat in VASP isn't wholly independent. Our DFT code often warns that a k-mesh, which is shifted off Γ, lacks the crystal's symmetry. For 107 bulk crystals with that warning, the HSE06 gaps were within 0.1 eV of VASP's. Its effect on the slabs is untested. "}, "run_times": ["structure search with the learned potential PET-MAD and D3 (392 atoms): 1,096 s on 16 vCPUs (AMD EPYC).", "r²SCAN+rVV10 potentials and edges of a bulk crystal in our DFT code (12 atoms): 11 s on 16 vCPUs (AMD EPYC).", "HSE06 band edges of a bulk crystal in our DFT code (12 atoms): 19 s on 16 vCPUs (AMD EPYC).", "r²SCAN+rVV10 potentials and edges of a bulk crystal in our DFT code (40 atoms): 13 s on 16 vCPUs (AMD EPYC).", "HSE06 band edges of a bulk crystal in our DFT code (40 atoms): 102 s on 60 vCPUs (AMD EPYC).", "r²SCAN+rVV10 relaxation of a slab in our DFT code, 4 runs (392 atoms): 10,367 to 14,216 s each on 60 vCPUs (Intel Xeon).", "r²SCAN+rVV10 single point of a slab in our DFT code, 2 runs (392 atoms): 3,930 to 8,975 s each on 60 vCPUs (Intel Xeon).", "r²SCAN+rVV10 relaxation of a slab in our DFT code (192 atoms): 433 s on 16 vCPUs (Intel Xeon).", "r²SCAN+rVV10 single point of a slab in our DFT code (192 atoms): 161 s on 16 vCPUs (Intel Xeon).", "r²SCAN+rVV10 relaxation of a slab in our DFT code, 2 runs (200 atoms): 3,110 to 3,536 s each on 16 vCPUs (Intel Xeon).", "r²SCAN+rVV10 single point of a slab in our DFT code, 2 runs (200 atoms): 926 to 1,216 s each on 16 vCPUs (Intel Xeon)."]}